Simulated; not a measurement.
{"property": "ideal tensile strength", "host": "NbC", "host_structure": "rock-salt", "load": "tension along [1 0 0]", "series": ["Ideal strengths of rock-salt NbC", "The ideal strength of rock-salt crystals in tension along [1 0 0]"], "definition": "The crystal is stretched along [1 0 0], which is z, with its atoms and the other five stresses relaxed. The x axis is along [0 1 0]. The ideal strength is the first peak of the true stress against the engineering strain, along a path that keeps the cell's periodicity and the symmetry that the load leaves. It is an upper bound for a crystal with no defects, and real ones usually fail far below it.", "method": "r²SCAN, PBEsol and RPBE each relaxed the crystal and followed its own path, in VASP 6.6.1 (a patched build), in a cell of 2 atoms with 6,859 k-points and Methfessel–Paxton smearing of 0.2 eV. All values are from plane waves to 600 eV and the PAW datasets Nb_sv_GW and C_GW_new. Stresses were corrected for the basis's Pulay stress. An optimiser of ours relaxed whatever the load's symmetry leaves free, until what was left should change the stress by about 1% or 0.02 GPa, though a point, even the peak, can be some 6% high where the crystal is about to give way. The highest point was then nudged, within that symmetry, and relaxed again more tightly. A fall of under 2% or 0.12 GPa isn't counted as a peak. The peak is the highest calculated point, so its strain can be off by half a step, and its stress can be about 2% low. The runs had no spin, and at the highest stress a start from parallel moments found no lower state. r²SCAN's path was tested near its highest stress, and further back if it was unstable there. The test took the phonons by finite displacements (Phonopy), at the 16 wavevectors of a supercell of 32 atoms with 216 k-points, and long waves in every direction from the elastic constants under that stress. It misses instabilities at other wavevectors, and any that has healed by that strain. Wavevectors are in the conventional cell's reciprocal vectors. There is no spin–orbit coupling, zero-point motion or temperature.", "known_errors": "On the cases calculated so far, the main method missed its check against published measurements, most of them taken from abstracts or at second hand: the limit in tension should be at least the strength of the best whiskers, nanowires and sheets, and was 2.4 times that at the median of 31 axes. But it was over 10% below in 5, mostly fcc metals along [1 1 0], whose measurements are themselves doubtful. Over all, the order was right in 84% of the pairs whose measurements differ by over 30%. In a sample of cases, a finer k-mesh with less smearing moved most peaks by under 1%, but several metals' by up to 7%. Where a curve pauses, the mesh can also decide whether that pause counts as the first peak, and so change the value severalfold. Single points in a second code, our DFT code, on the same structures gave most peak stresses within 2%, and all over 1 GPa within 6%. A metal's first slope is less certain than its peak. ", "peak_stress_GPa": {"r2SCAN": 39.8, "PBEsol": 43.1, "RPBE": 36.5}, "agreement": "The methods span 6.6 GPa, or 17% of their mean size.", "strain_at_the_peak_percent": {"r2SCAN": 15.0, "PBEsol": 15.0, "RPBE": 15.0}, "how_the_path_ends": {"r2SCAN, PBEsol and RPBE": "The stress passes through a smooth peak."}, "earlier_instability": "In r²SCAN the path becomes unstable at about 5.4% strain and 24.9 GPa, which is 62% of its highest stress, by a soft phonon at q = (0.5, 0, -0.5). Beyond that the crystal would leave this path. It may fail there, or turn into a less symmetric form that carries more, which wasn't followed.", "peak_stress_over_modulus_under_this_load_r2SCAN": 0.063, "unstrained_crystal": {"space_group": "Fm-3m (225)", "conventional_cell_to_which_the_indices_refer": {"r2SCAN": {"a_ang": 4.482}, "PBEsol": {"a_ang": 4.451}, "RPBE": {"a_ang": 4.504}}, "modulus_under_this_load_from_the_elastic_constants_r2SCAN_GPa": 637, "the_same_from_a_parabola_through_the_path's_first_three_points_r2SCAN_GPa": 636, "structure_r2SCAN": {"cell_ang": [[2.241, 2.241, 0.0], [0.0, 2.241, 2.241], [2.241, 0.0, 2.241]], "atoms_ang": ["Nb 0.000 0.000 0.000", "C 2.241 2.241 2.241"]}}, "path_r2SCAN": {"columns": ["strain_percent", "stress_GPa", "energy_meV_per_atom", "volume_change_percent", "strain_along_x_percent", "strain_along_y_percent", "the_Nb–C_bond_that_stretches_most_ang"], "rows": ["0.0 | 0.03 | 0.0 | 0.0 | 0.0 | 0.0 | 2.241", "1.0 | 6.06 | 2.2 | 0.7 | -0.2 | -0.2 | 2.263", "2.5 | 13.9 | 12.8 | 1.7 | -0.4 | -0.4 | 2.297", "5.0 | 23.8 | 45.9 | 3.5 | -0.7 | -0.7 | 2.353", "7.5 | 31.2 | 93.7 | 5.2 | -1.1 | -1.1 | 2.409", "10.0 | 36.0 | 151.6 | 7.0 | -1.4 | -1.4 | 2.465", "12.5 | 38.7 | 215.6 | 8.8 | -1.6 | -1.6 | 2.521", "15.0 | 39.8 | 282.4 | 10.6 | -1.9 | -1.9 | 2.577", "17.5 | 39.8 | 349.7 | 12.4 | -2.2 | -2.2 | 2.633", "20.0 | 39.0 | 415.9 | 14.3 | -2.4 | -2.4 | 2.689"]}, "tests_of_stability_r2SCAN": {"columns": ["strain_percent", "lowest_phonon", "stiffness_of_the_softest_long_wave_GPa"], "rows": ["5.0 | 0.80 THz at q = (0.5, 0, -0.5) | 152.0", "7.5 | 1.99i THz at q = (0.5, 0, -0.5) | 138.6", "12.5 | 3.66i THz at q = (1, 0, 0) | 58.4"]}, "path_PBEsol_strain_percent_and_stress_GPa": "0.0 0.01; 1.0 6.46; 2.5 14.8; 5.0 25.7; 7.5 33.7; 10.0 38.9; 12.5 41.9; 15.0 43.1; 17.5 43.1; 20.0 42.2; 22.5 40.9", "path_RPBE_strain_percent_and_stress_GPa": "0.0 0.0; 1.0 5.64; 2.5 12.9; 5.0 22.3; 7.5 29.0; 10.0 33.3; 12.5 35.7; 15.0 36.5; 17.5 36.3; 20.0 35.4", "at_the_highest_stress_r2SCAN": {"space_group": "I4/mmm (139)", "stresses_xx_yy_zz_yz_xz_xy_GPa_tension_positive": [0.03, 0.03, 39.8, 0.0, 0.0, 0.0], "bonds_in_the_cell_with_their_lengths_unstrained_and_here_ang": ["2 Nb–C: 2.24 to 2.58", "4 Nb–C: 2.24 to 2.20"], "structure": {"cell_ang": [[2.198, 2.198, 0.0], [0.0, 2.198, 2.577], [2.198, 0.0, 2.577]], "atoms_ang": ["Nb 0.000 0.000 0.000", "C 2.198 2.198 2.577"]}}, "run_times": ["r²SCAN relaxation of the crystal, in VASP (2 atoms): 243 s on 16 vCPUs (AMD EPYC).", "r²SCAN relaxations along the path, in VASP (2 atoms): 558 s on 16 vCPUs (AMD EPYC).", "r²SCAN single point at the peak, and a trial of moments, in VASP (2 atoms): 161 s on 16 vCPUs (AMD EPYC).", "r²SCAN phonons and stiffness of the unstrained crystal, in VASP (32 atoms): 1,512 s on 32 vCPUs (AMD EPYC).", "r²SCAN phonons and stiffness of the strained crystal, in VASP, 3 runs (32 atoms): 1,824 to 2,295 s each on 32 vCPUs (AMD EPYC, Intel Xeon).", "PBEsol relaxation of the crystal, in VASP (2 atoms): 25 s on 16 vCPUs (AMD EPYC).", "PBEsol relaxations along the path, in VASP (2 atoms): 261 s on 16 vCPUs (Intel Xeon).", "RPBE relaxation of the crystal, in VASP (2 atoms): 37 s on 16 vCPUs (AMD EPYC).", "RPBE relaxations along the path, in VASP (2 atoms): 243 s on 16 vCPUs (AMD EPYC)."]}